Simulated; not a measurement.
{"formula": "Ga2GeS4", "space_group": "Cccm", "property": "orbital make-up of the electronic states", "method": {"name": "r²SCAN, with Löwdin's projections of the states", "program": "our DFT code", "known_error": "In our tests on 61 crystals, our DFT code and VASP agreed within 0.05 eV on a centre and 1 point on a share nine times in ten, but another choice of orbitals often changes a share by 10 to 60% of itself, and typically moves a centre by 0.1 eV, or by 0.3 for an early metal's d and 0.7 for a metal's p."}, "notes": ["Our DFT code projects the states on free atoms' orbitals, made orthogonal by Löwdin's method, and our own script averages over energy, so counts and shares are approximate.", "A shell's centre is the mean energy of the middle 80% of its filled states, over all its element's atoms, and its marks are the means around their 10% and 90% points. Its count includes its share of the bonds, so a formally empty shell has one too.", "Energies are from the valence-band top, and states are counted down to −17 eV. A shell may have gaps between its marks, so its centre is a mean and needn't be a level. Weight in a distant band can pull a mark far out, and the centre too.", "The shares of the highest filled and the lowest empty state are means over any states that are degenerate with them. Those within 0.3 eV can differ, since a flatter band nearby can outweigh that state.", "The rest of the states lies in shells that aren't named, such as most elements' outer s, or in no orbital, as between the atoms.", "The remaining notes are on the crystal's structure and ground state.", "The gap in r²SCAN is typically 20 to 30% too narrow, by our tests."], "caution": "The crystal's structure or ground state is in some doubt; see the notes after the results.", "values": {"filled_shells": {"Ge 4s": {"electrons_per_atom": 1.9, "centre_eV": -6.42, "lower_mark_eV": -8.1, "upper_mark_eV": -1.0}, "Ge 4p": {"electrons_per_atom": 1.6, "centre_eV": null, "lower_mark_eV": null, "upper_mark_eV": -1.2}, "Ga 4s": {"electrons_per_atom": 0.9, "centre_eV": -7.12, "lower_mark_eV": -13.6, "upper_mark_eV": -3.5}, "Ga 4p": {"electrons_per_atom": 1.7, "centre_eV": null, "lower_mark_eV": null, "upper_mark_eV": -1.5}, "S 3p": {"electrons_per_atom": 4.6, "centre_eV": -2.27, "lower_mark_eV": -5.5, "upper_mark_eV": -0.6}}, "shares_within_0.3_eV_of_the_valence_band_top_percent": {"S 3p": 87, "Ge 4s": 9, "Ga 4p": 1, "Ge 4p": 1, "the rest": 2}, "shares_within_0.3_eV_of_the_conduction_band_bottom_percent": {"Ge 4p": 62, "S 3p": 12, "Ga 4s": 8, "Ga 4p": 5, "the rest": 13}, "shares_of_the_highest_filled_state_percent": {"S 3p": 79, "Ge 4s": 19, "the rest": 2}, "shares_of_the_lowest_empty_state_percent": {"Ge 4p": 72, "S 3p": 7, "Ga 4p": 4, "Ga 4s": 2, "the rest": 15}}, "structure": {"cell": {"a": 6.009, "b": 9.912, "c": 9.918}, "sites": [["Ge", "4a", 0, 0, 0.25], ["Ga", "8l", 0.002, 0.2682, 0], ["S", "8k", 0.25, 0.25, 0.1741], ["S", "8l", 0.2237, 0.9224, 0]], "relaxed_in": "r²SCAN", "starting_structure": "a guess, made by putting other elements into a known structure and scaling its cell"}, "ground_state": {"method": "r²SCAN", "program": "our DFT code", "energy_above_hull_meV_per_atom": 135, "magnetic_order": "none"}, "notes_on_the_results": {"notes": ["Part of Ge 4p lies far down, among the s bands, which pull its lower mark down to −10.2 eV, and can pull its centre too, which comes out at −3.27 eV, so neither is given as a value.", "Part of Ga 4p lies far down, among the s bands, which pull its lower mark down to −13.0 eV, and can pull its centre too, which comes out at −6.39 eV, so neither is given as a value.", "The remaining notes are on the crystal's structure and ground state.", "The crystal's relaxation moved far from the starting structure."]}, "run_times": {"this_property": ["Our DFT code, r²SCAN single point with density of states (14 atoms, 75 k-points, 726-point k-mesh for the density of states): 25 s on 16 vCPUs (AMD EPYC)."]}}